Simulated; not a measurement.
{"series": "Pairs of an interstitial N with a defect on a site of Si in silicon, at the charge +1", "what_changes": "the partner", "about": "These values are gathered from the members' own records, and the series may have further members that aren't given here. A pair of members is compared in the methods that have both. The methods disagree on it if two put it in opposite orders, each by more than any stated margin, and it's otherwise too close to tell if one is within that margin. Signs are counted likewise. A percentage is null where the mean size is within the margin. Agreement between methods doesn't show that they're right.", "quantities": [{"quantity": "the relaxation volume with the Fermi level tied to the conduction band's edge, in Å³", "methods_and_checks": ["Plane-wave PAW DFT, from supercells' stresses, with each method on its own lattice. Against measurements, and as a share of their mean size, HSE06 missed the volumes of 12 dopants in Si, Ge, GaAs and diamond by 20% on average, the pressure shifts of 16 levels in Si, Ge, GaAs and InP by 19%, and the traceless dipoles of 6 defects in Si and diamond by 26%, with every clear sign right. Most of those levels' shifts are largely the band's own. No other host was checked, and so no oxide or nitride."], "members": [{"member": "Bi on a site of Si", "HSE06": 19.1, "DD-r²SCAN": 19.6, "r²SCAN": 19.9}, {"member": "C on a site of Si", "HSE06": -21.5, "DD-r²SCAN": -20.9, "r²SCAN": -20.9}, {"member": "S on a site of Si", "HSE06": 7.7, "DD-r²SCAN": 7.9, "r²SCAN": 7.9}, {"member": "Sb on a site of Si", "HSE06": 14.2, "DD-r²SCAN": 14.6, "r²SCAN": 14.7}, {"member": "Se on a site of Si", "HSE06": 12.0, "DD-r²SCAN": 12.3, "r²SCAN": 12.4}, {"member": "Sn on a site of Si", "HSE06": 14.3, "DD-r²SCAN": 14.4, "r²SCAN": 14.6}, {"member": "Te on a site of Si", "HSE06": 18.9, "DD-r²SCAN": 19.3, "r²SCAN": 19.4}], "agreement": {"margin": 0.7, "all methods": {"on_each_member's_sign": {"agree": 7, "disagree": 0}, "on_each_pair's_order": {"agree": 19, "disagree": 0, "too_close_to_tell": 2}}, "DD-r²SCAN against HSE06": {"on_each_member's_sign": {"agree": 7, "disagree": 0}, "on_each_pair's_order": {"agree": 19, "disagree": 0, "too_close_to_tell": 2}, "mean_difference": 0.357, "mean_absolute_difference_as_percent_of_the_mean_size": 2.3, "mean_absolute_difference_in_changes_between_members_as_percent_of_their_mean_size": 1.5}, "r²SCAN against HSE06": {"on_each_member's_sign": {"agree": 7, "disagree": 0}, "on_each_pair's_order": {"agree": 19, "disagree": 0, "too_close_to_tell": 2}, "mean_difference": 0.471, "mean_absolute_difference_as_percent_of_the_mean_size": 3.1, "mean_absolute_difference_in_changes_between_members_as_percent_of_their_mean_size": 1.7}}}]}